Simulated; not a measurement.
{"property": "nucleation of a metal on a surface: a small cluster", "metal": "W", "atoms": 2, "substrate": "Ru(0001), with a full layer of H in fcc hollows", "series": ["W clusters on Ru(0001), with a full layer of H in fcc hollows, by the number of atoms", "Clusters of 2 atoms on Ru(0001), with a full layer of H in fcc hollows, by the metal", "Clusters of 2 W atoms, by the substrate"], "slab": "The slab was cut from the bulk crystal, with 4 atomic layers. The lowest 2 are held at the bulk's places. Its cell has 80 atoms.", "method": "Plane-wave PAW DFT, with a dipole correction, a 3×3 k-mesh and 0.15 eV of Gaussian smearing, from which the energies are extrapolated to none. r²SCAN+rVV10 (cutoff 510 eV) chose the structures. RPBE (510 eV) and PBEsol (510 eV) relaxed those again wherever they give a value, with no wider search. All are on r²SCAN+rVV10's lattice. In the DFT code each final energy had a search for lower electronic states with collinear spins, which doesn't try every magnetic order. There is no spin–orbit, zero-point or thermal term, and no vibrations were calculated. The free atom is in each method's lowest state, which needn't be the real atom's.", "search": "The learned potentials PET-MAD-S v1.6.0 and PET-OMat-S v1.0.0 (with D3) and a third one relaxed 486 random, grown and altered starts, some of them as deep as the lone adatom, and any that split or came within 4.3 Å of its periodic image was dropped. r²SCAN+rVV10 at 450 eV on a 2×2 k-mesh shifted off Γ began to relax 12 of their low structures, and went on with 6, of which 3 had the full settings. A potential also chose some of the relaxations' steps, but every structure here ends on DFT's own forces (at most 0.06 eV/Å, or 0.08 in the other relaxed methods). The lone adatom was relaxed from a structure that another search had found.", "definitions": "On the learned potentials most of this metal's clusters break bonds of this surface, so flat and heaped ones aren't compared. The energies are of the lowest structure that was met by relaxing clusters onto the surface, and include any reaction, so the binding against free atoms is only a lower bound. A positive binding is a gain.", "known_errors": "This method missed our own marks against measurements. In r²SCAN+rVV10, dimers' binding on metals had a median error of 47% (0.09 eV; always guessing the measured median gives 34%), too strong in 6 of 14, with the right sign in 10 of 11 changes over 0.1 eV. Lone atoms' binding, nearly all on metals, had a median error of 26% (0.53 eV; always guessing the measured median gives 15%), too strong in 21 of 26, with the right sign in 48 of 62 changes over 0.1 eV. Whether the flat cluster of six is the lower gave the observed wetting in 50 of 59 pairs, and wrongly said 'wets' in 9 and 'does not wet' in 0, while guessing that metals alone are wetted gets 50. No nitride, silica or passivated face was among these. A search of twice the effort from another seed, on 5 random pairs of this sort, ended over 0.1 eV lower for 3 of 10 structures and as much higher for 1 (by at most 0.6 eV, or 4% of that one's binding against free atoms).", "doubts": ["Some of these results are doubtful; see the notes after them."], "energies_eV": {"binding per atom, against lone adatoms": {"r²SCAN+rVV10": 0.71, "RPBE": 0.74, "PBEsol": 0.74}, "energy per atom over the bulk metal": {"r²SCAN+rVV10": 2.14, "RPBE": 1.86, "PBEsol": 2.28}, "binding per atom, against free atoms": {"r²SCAN+rVV10": 6.21, "RPBE": 5.79, "PBEsol": 6.87}}, "agreement_on_the_sign": {"binding per atom, against lone adatoms": "all 3 methods agree"}, "structures_in_r²SCAN+rVV10": {"surface_cell_ang": [[10.79, 0.0], [-5.39, 9.34]], "lowest": {"shape": "a line", "distances_between_neighbours_ang": [2.54], "each_atom's_nearest_in_the_slab_ang": ["H 1.86, H 1.90, H 1.92, Ru 2.36, Ru 2.44, Ru 2.70", "H 1.74, H 1.83, H 1.83, H 1.92, Ru 2.34"], "heights_over_the_clean_slab's_highest_atom_but_H_ang": [1.92, 2.12], "slab_bonds_parted": {"H–Ru": 13}, "largest_move_of_a_slab_atom_but_H_ang": 0.11, "bader_charge_e": 2.24, "atoms'_Hirshfeld_moments_muB": [0.0, 0.0], "moment_of_the_cell_muB": 0.0, "work_function_eV": 4.75, "binding_within_the_cluster_lifted_off_and_frozen_eV": 2.82, "binding_of_that_frozen_cluster_to_the_slab_eV": 9.61, "distance_to_its_periodic_image_ang": 8.3, "atoms_from_its_middle_ang": ["W 0.50 1.16 -0.10", "W -0.50 -1.16 0.10"], "nearest_slab_atoms_ang": ["H 0.20 -2.35 1.15", "H -2.31 -1.18 -0.16", "H -1.00 0.43 0.85", "H 0.95 -0.28 0.99", "H 0.13 3.02 -0.19", "Ru 0.52 -1.53 -1.97", "Ru 1.89 0.80 -1.97", "Ru -0.92 0.82 -2.06", "Ru -2.26 -1.51 -1.91", "Ru 0.45 3.17 -1.91", "H 1.85 -2.29 -0.95", "H 3.20 0.03 -0.93"]}}, "lone_adatom": {"binding_against_the_free_atom_eV": {"r²SCAN+rVV10": 5.5, "RPBE": 5.05, "PBEsol": 6.13}, "in_r²SCAN+rVV10": {"each_atom's_nearest_in_the_slab_ang": ["H 1.76, H 1.87, Ru 2.31, Ru 2.31, Ru 2.60"], "heights_over_the_clean_slab's_highest_atom_but_H_ang": [1.75], "slab_bonds_parted": {"H–Ru": 7}, "largest_move_of_a_slab_atom_but_H_ang": 0.14, "bader_charge_e": 1.21, "atoms'_Hirshfeld_moments_muB": [0.0], "moment_of_the_cell_muB": 0.0, "work_function_eV": 5.11}}, "free_atom's_unpaired_electrons": {"r²SCAN+rVV10": 6.0, "RPBE": 6.0, "PBEsol": 6.0}, "bulk_metal_cohesive_energy_eV": {"r²SCAN+rVV10": 8.35, "RPBE": 7.66, "PBEsol": 9.14}, "clean_slab_in_r²SCAN+rVV10": {"work_function_eV": 5.06}, "notes_on_the_results": {"doubts": ["On the learned potentials, bonds of the slab parted under 94% of the clusters of four that were let down on it. Such structures are many, so a lower one may well have been missed, for the lone adatom too."]}, "run_times": ["relaxations with a learned potential, and not DFT, 3 runs (81 to 82 atoms): 6 to 11 s each on one shared H100.", "search for a cluster's structures on the learned potential PET-MAD-S v1.6.0, 2 runs (81 to 82 atoms): 670 to 816 s each on 8 vCPUs (AMD EPYC, Intel Xeon).", "search for a cluster's structures on the learned potential PET-OMat-S v1.0.0, 2 runs (81 to 82 atoms): 204 to 376 s each on 8 vCPUs (Intel Xeon).", "r²SCAN+rVV10 points of a first look at a cluster, in the DFT code, 7 runs (81 to 82 atoms): 380 to 578 s each on 8 vCPUs (AMD EPYC 9755, Intel Xeon).", "r²SCAN+rVV10 points of a first look at a cluster (first steps chosen on PET-MAD-S v1.6.0, corrected to them), in the DFT code, 4 runs (81 to 82 atoms): 433 to 599 s each on 8 vCPUs (AMD EPYC 9755).", "r²SCAN+rVV10 points of a first look at a cluster (first steps chosen on PET-OMat-S v1.0.0, corrected to them), in the DFT code, 5 runs (81 to 82 atoms): 444 to 781 s each on 8 vCPUs (AMD EPYC 9755).", "r²SCAN+rVV10 points that relax a cluster, with the search for lower states, in the DFT code, 3 runs (81 to 82 atoms): 822 to 3,036 s each on 16 vCPUs (AMD EPYC, Intel Xeon).", "search for a cluster's structures at the lone adatom's depth, on the learned potential PET-MAD-S v1.6.0 (82 atoms): 209 s on 16 vCPUs (AMD EPYC).", "search for a cluster's structures at the lone adatom's depth, on the learned potential PET-OMat-S v1.0.0 (82 atoms): 67 s on 16 vCPUs (Intel Xeon).", "r²SCAN+rVV10 points of a first look at a cluster (first steps chosen on PET-MAD-S v1.6.0, corrected to them), in the DFT code, 2 runs (82 atoms): 22 to 30 s each on one H100.", "r²SCAN+rVV10 points of a first look at a cluster (first steps chosen on PET-OMat-S v1.0.0, corrected to them), in the DFT code, 2 runs (82 atoms): 21 to 24 s each on one H100.", "r²SCAN+rVV10 points that relax a cluster (first steps chosen on PET-MAD-S v1.6.0, corrected to them), in the DFT code, 2 runs (82 atoms): 21 to 25 s each on one H100.", "r²SCAN+rVV10 points that relax a cluster, with the search for lower states (first steps chosen on PET-MAD-S v1.6.0, corrected to them), in the DFT code (82 atoms): 65 s on one H100.", "RPBE points that relax a cluster, with the search for lower states (first steps chosen on PET-MAD-S v1.6.0, corrected to them), in the DFT code (82 atoms): 41 s on one H100.", "PBEsol points that relax a cluster, with the search for lower states (first steps chosen on PET-MAD-S v1.6.0, corrected to them), in the DFT code (82 atoms): 51 s on one H100.", "r²SCAN+rVV10 single points of a cluster lifted off its slab, with the search for lower states, in the DFT code (2 atoms): 15 s on one H100.", "r²SCAN+rVV10 relaxation of a clean slab (80 atoms): 507 s on 16 vCPUs (AMD EPYC).", "test of whether clusters break a slab's bonds, on the learned potential PET-MAD-S v1.6.0 (84 atoms): 311 s on 4 vCPUs (Intel Xeon).", "test of whether clusters break a slab's bonds, on the learned potential PET-OMat-S v1.0.0 (84 atoms): 223 s on 4 vCPUs (Intel Xeon).", "drawing of a cluster's random starts, 5 runs (81 to 83 atoms): 3 to 5 s each on 4 vCPUs (AMD EPYC, Intel Xeon).", "r²SCAN+rVV10 points that relax a cluster (first steps chosen on PET-MAD-S v1.6.0, corrected to them), in the DFT code (81 atoms): 247 s on 8 vCPUs (Intel Xeon).", "r²SCAN+rVV10 points that relax a cluster, with the search for lower states (first steps chosen on PET-MAD-S v1.6.0, corrected to them), in the DFT code (81 atoms): 717 s on 16 vCPUs (AMD EPYC).", "RPBE relaxation of a clean slab, 2 runs (80 atoms): 26 to 483 s each on 16 vCPUs (AMD EPYC).", "RPBE points that relax a cluster, with the search for lower states, in the DFT code (81 atoms): 406 s on 16 vCPUs (Intel Xeon).", "PBEsol relaxation of a clean slab, 2 runs (80 atoms): 29 to 568 s each on 16 vCPUs (AMD EPYC).", "PBEsol points that relax a cluster, with the search for lower states, in the DFT code (81 atoms): 693 s on 16 vCPUs (AMD EPYC 9755).", "r²SCAN+rVV10 points that relax a cluster, with the search for lower states, in the DFT code (81 atoms): 41 s on one H100.", "RPBE points that relax a cluster, with the search for lower states, in the DFT code (81 atoms): 29 s on one H100.", "PBEsol points that relax a cluster, with the search for lower states, in the DFT code (81 atoms): 34 s on one H100.", "r²SCAN+rVV10 single point of a clean slab, with the search for lower states, in the DFT code (80 atoms): 492 s on 16 vCPUs (AMD EPYC).", "r²SCAN+rVV10 states of a free atom in the DFT code (1 atoms): 32 s on 8 vCPUs (AMD EPYC).", "r²SCAN+rVV10 relaxation of a bulk metal in the DFT code (1 atoms): 8 s on 8 vCPUs (AMD EPYC).", "RPBE single point of a clean slab, with the search for lower states, in the DFT code (80 atoms): 256 s on 16 vCPUs (AMD EPYC).", "RPBE states of a free atom in the DFT code (1 atoms): 16 s on 8 vCPUs (AMD EPYC).", "RPBE relaxation of a bulk metal in the DFT code (1 atoms): 8 s on 8 vCPUs (AMD EPYC).", "PBEsol single point of a clean slab, with the search for lower states, in the DFT code (80 atoms): 253 s on 16 vCPUs (AMD EPYC).", "PBEsol states of a free atom in the DFT code (1 atoms): 14 s on 8 vCPUs (AMD EPYC).", "PBEsol relaxation of a bulk metal in the DFT code (1 atoms): 8 s on 8 vCPUs (AMD EPYC)."]}